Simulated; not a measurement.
{"material": "Fd-3m La₂Zr₂O₇(110) on P2₁/c Ba₂TiO₄(10-1)", "family": "junctions of semiconductors and insulators", "design": {"substrate": "Ba2TiO4", "film": "La2Zr2O7", "fit": 1}, "method": "One abrupt interface between two stoichiometric slabs in vacuum, at 0 K, with the film strained to the substrate. Indices are on the axes of each space group's standard setting. Each crystal was relaxed beforehand in r²SCAN+rVV10 in VASP. The learned potential PET-MAD ranked its faces and endings, and with D3 chose the arrangement, and but for magnetic metals and some other magnets set the film's thinning and inner displacements and each slab's far face, which DFT holds as they are. r²SCAN+rVV10 in our DFT code (PAW, 480 eV, dipole correction) relaxed up to 6 Å on each side of the interface, and the same atoms of each slab alone, for up to three pairs of endings. The values are those of the pair with the highest work of separation less the cost of its two cuts, which is the potential's less what the bare slabs gain in DFT. Band edges are those of the unstrained bulk crystals in HSE06, plus any spin–orbit shift from r²SCAN in VASP, lined up by the atoms' potentials in each slab's middle, and followed to the interface along any field there.", "check_against_measurements": {"summary": "The valence offsets were compared with published measurements on 103 pairs, whatever face was measured, and the conduction offsets on 40, many of them derived from measured gaps. They were 0.91 and 0.93 eV off (root mean square). Half of the valence offsets were within 0.38 eV, but 19 missed by over 1 eV, and the worst by 3.9 eV. Sorted afterwards, those with a face that is said to be made neutral by a partly filled plane, or with a warning of a field, did no better than predicting no change, and those with a gap of over 6 eV were about 1.2 eV off. The work and the dipole are unchecked. About a fifth of the library was added after this comparison: most of its magnets, ordered alloys and semimetals, every crystal of over 24 atoms, and those with Pr, Nd or a noble gas.", "properties": {"valence offset": {"bar": "missed, with a mean error in a change of 0.92 eV, against a bar of 0.35 and 1.76 for predicting no change", "least_change_taken_as_resolved": "0.95 eV"}, "conduction offset": {"bar": "missed, with a mean error in a change of 0.70 eV, against a bar of 0.35 and 1.42 for predicting no change", "least_change_taken_as_resolved": "0.95 eV"}}}, "known_limit": "Our DFT code often warns that a k-mesh, which is shifted off Γ, lacks the crystal's symmetry. For 107 bulk crystals with that warning, the HSE06 gaps were within 0.1 eV of VASP's. Its effect on the slabs is untested.", "warnings": ["Only those faces of Ba₂TiO₄ that have small cells were tried, so it may have one of lower energy.", "Nothing tests how far the two crystals would react in time, or whether this interface could be grown. Other faces, endings or oxygen contents can give very different values."], "caution": "Some of these results are doubtful; see the notes after them.", "substrate": {"formula": "Ba2TiO4", "space_group": "P2_1/c", "lattice_lengths_A": [6.095, 7.654, 11.82], "face": "(10-1)", "cells_in_the_ending": 1, "outer_planes_before_relaxing": "O₂, O₂ at 1.2 Å, Ba₄Ti₂ at 1.5 Å, O₂ at 1.8 Å (the cut goes through a plane of O₄, and leaves it partly filled, with O₂)", "on_the_relaxed_bare_face": "each element's outermost atom lies at a depth of 0.0 Å for O, 0.5 Å for Ba and 1.2 Å for Ti", "hse06_gap_eV": 5.76, "r2scan_rvv10_gap_without_spin_orbit_coupling_eV": 4.77, "spin_orbit_coupling_included": true, "bare_ionisation_energy_eV": 6.06, "bare_electron_affinity_eV": 0.29}, "film": {"formula": "La2Zr2O7", "space_group": "Fd-3m", "lattice_lengths_A": [10.784, 10.784, 10.784], "face": "(110)", "cells_in_the_ending": 1, "outer_planes_before_relaxing": "O₂, LaZr at 0.3 Å, O₂ at 0.7 Å, La₂Zr₂O₆ at 2.2 Å (the cut goes through a plane of O₄, and leaves it partly filled, with O₂)", "on_the_relaxed_bare_face": "each element's outermost atom lies at a depth of 0.0 Å for O, 0.2 Å for La and 0.3 Å for Zr", "note": "The lattice lengths are the unstrained crystal's, and the bare levels the strained film's.", "hse06_gap_eV": 5.55, "r2scan_rvv10_gap_without_spin_orbit_coupling_eV": 4.49, "spin_orbit_coupling_included": true, "bare_ionisation_energy_eV": 6.6, "bare_electron_affinity_eV": 1.05}, "fit": "1 cell of La₂Zr₂O₇(110) on 1 of Ba₂TiO₄(10-1), with [1-10] along [010], in 80.3 Å² and 194 atoms; the film is strained by +0.4% and −2.7% in the plane and +1.1% along its normal", "values": {"valence_offset_eV": 0.22, "conduction_offset_eV": 0.0, "work_of_separation_J_per_m2": 0.99, "shortest_distance_across_A": 2.05, "interface_dipole_eV": 0.76, "alignment": "between types I and II, as the two conduction edges are nearly level"}, "standard_errors": {}, "definitions": {"valence_offset_eV": "The film's valence edge less the substrate's.", "conduction_offset_eV": "The film's conduction edge less the substrate's.", "work_of_separation_J_per_m2": "The energy to part the interface into two relaxed slabs, with the film still strained.", "shortest_distance_across_A": "The shortest distance between an atom of the substrate and one of the film.", "interface_dipole_eV": "How far joining raises the film's levels against the substrate's, from where a common vacuum level puts them."}, "search": ["the learned potential PET-MAD, with D3's dispersion, relaxed 32 placings, and has a work of separation of 1.00 J/m² for this one", "Ba₂TiO₄ ends, before relaxing and in one cell of its face, in O₂, O₂ at 1.2 Å, Ba₄Ti₂ at 1.5 Å, O₂ at 1.8 Å (the cut goes through a plane of O₄, and leaves it partly filled, with O₂)", "La₂Zr₂O₇ ends, before relaxing and in one cell of its face, in O₂, LaZr at 0.3 Å, O₂ at 0.7 Å, La₂Zr₂O₆ at 2.2 Å (the cut goes through a plane of O₄, and leaves it partly filled, with O₂)"], "other_endings": [], "bonding": "shortest distance across 2.05 Å (Zr–O, the film's atom first); contacts within 1.17 times their covalent radii and 0.7 Å of both atoms' shortest: Zr–O 1.2 per nm² at 2.05 Å, O–Ti 1.2 per nm² at 2.12 Å, La–O 2.5 per nm² at 2.36–2.66 Å, O–Ba 2.5 per nm² at 2.68–2.86 Å", "structure": {"cell_A": [[7.654, 0.0, 0.0], [0.0, 10.497, 0.0], [0.0, 0.0, 51.84]], "symbols": "O O O O Ba Ba Ti Ti Ba Ba O O O O O O O O Ba Ba Ti Ti Ba Ba O O O O O O O O Ba Ba Ti Ti Ba Ba O O O O O O O O Ba Ba Ti Ti Ba Ba O O O O O O O O Ba Ba Ti Ti Ba Ba O O O O O O O O Ba Ba Ti Ti Ba Ba O O O O O O La Zr O O La La Zr Zr O O O O O O O O O O La La Zr Zr O O O O La La Zr Zr O O O O O O O O O O La La Zr Zr O O O O La La Zr Zr O O O O O O O O O O La La Zr Zr O O O O La La Zr Zr O O O O O O O O O O La La Zr Zr O O O O La La Zr Zr O O O O O O O O La Zr O O", "substrate_atoms": 84, "positions_from_the_learned_potential_A": [[0.94, 0.41, 6.76], [4.83, 2.4, 6.87], [5.27, 5.27, 7.88], [3.7, 9.78, 7.48], [3.8, 7.31, 8.17], [6.05, 0.28, 7.7], [5.72, 3.52, 7.96], [1.97, 10.09, 7.97], [2.19, 2.6, 7.23], [0.02, 6.22, 8.4], [7.55, 3.46, 7.91], [1.31, 8.5, 8.54], [1.93, 0.83, 9.34], [5.3, 2.92, 9.63], [2.4, 5.77, 9.6], [5.89, 7.61, 9.66], [6.22, 10.44, 10.51], [7.56, 5.06, 10.82], [0.02, 2.29, 10.8], [4.98, 5.15, 10.97], [5.53, 8.81, 10.98], [1.67, 5.25, 11.17], [1.2, 8.9, 11.17], [3.81, 1.31, 11.18], [3.76, 8.92, 11.18], [2.44, 3.67, 11.61], [2.03, 6.48, 12.46], [6.31, 8.31, 12.56], [1.34, 0.73, 12.6], [5.62, 2.57, 12.7], [5.21, 5.36, 13.64], [3.91, 0.06, 13.89], [3.83, 7.77, 13.96], [6.45, 0.15, 14.0], [5.97, 3.74, 14.04], [2.14, 0.24, 14.16], [2.62, 3.82, 14.2], [0.0, 6.7, 14.25], [0.08, 3.91, 14.31], [1.38, 9.12, 14.56], [1.79, 1.41, 15.51], [5.17, 3.25, 15.6], [2.49, 6.16, 15.64], [5.86, 8.0, 15.74], [6.27, 0.29, 16.68], [7.57, 5.49, 16.94], [7.65, 2.7, 17.0], [5.03, 5.58, 17.04], [5.51, 9.17, 17.08], [1.69, 5.67, 17.2], [1.21, 9.25, 17.24], [3.82, 1.64, 17.29], [3.74, 9.34, 17.35], [2.44, 4.05, 17.61], [2.03, 6.84, 18.55], [6.31, 8.68, 18.65], [1.34, 1.09, 18.68], [5.62, 2.93, 18.78], [5.28, 5.72, 19.78], [3.89, 0.44, 19.92], [3.83, 8.13, 19.95], [6.43, 0.47, 20.06], [6.0, 4.08, 20.12], [2.15, 0.59, 20.26], [2.64, 4.15, 20.31], [0.07, 7.13, 20.39], [0.09, 4.21, 20.51], [1.49, 9.44, 20.61], [1.89, 1.6, 21.78], [5.26, 3.61, 21.73], [2.31, 6.38, 21.54], [5.69, 8.67, 21.82], [6.34, 0.91, 22.64], [0.04, 6.22, 23.25], [0.03, 3.05, 22.95], [5.14, 6.13, 22.73], [5.76, 9.8, 23.26], [1.84, 5.89, 23.3], [1.83, 9.42, 23.39], [3.96, 2.24, 23.49], [4.14, 10.28, 23.9], [2.33, 4.17, 23.09], [3.15, 7.22, 23.81], [7.06, 9.18, 24.36], [1.72, 5.74, 45.08], [5.11, 5.74, 45.08], [7.25, 7.24, 44.87], [3.42, 6.87, 44.76], [4.93, 8.39, 44.55], [1.91, 8.39, 44.55], [5.36, 4.39, 43.08], [1.48, 4.39, 43.08], [5.24, 9.54, 42.89], [1.6, 9.54, 42.89], [7.24, 5.97, 43.05], [3.42, 3.23, 42.94], [3.42, 10.45, 42.95], [7.25, 9.03, 43.19], [3.42, 6.21, 42.92], [7.24, 2.9, 42.98], [5.02, 8.32, 41.37], [5.68, 0.49, 41.47], [1.16, 0.49, 41.48], [1.81, 8.32, 41.36], [3.42, 1.81, 41.18], [7.24, 6.92, 40.99], [3.42, 6.96, 40.98], [7.25, 1.86, 41.18], [1.81, 5.74, 40.73], [1.18, 3.09, 40.69], [5.66, 3.1, 40.69], [5.03, 5.74, 40.73], [1.5, 9.67, 39.14], [5.33, 9.66, 39.14], [1.51, 4.42, 39.14], [5.33, 4.41, 39.14], [3.42, 0.48, 39.14], [7.25, 8.35, 39.14], [7.25, 5.26, 39.14], [3.42, 3.57, 39.14], [7.25, 0.95, 39.14], [3.42, 7.88, 39.14], [1.18, 3.1, 37.54], [1.83, 5.72, 37.54], [5.01, 5.73, 37.54], [5.65, 3.11, 37.53], [7.25, 7.04, 37.21], [3.42, 1.79, 37.21], [7.24, 1.79, 37.21], [3.42, 7.04, 37.21], [5.65, 0.48, 36.89], [5.01, 8.35, 36.89], [1.83, 8.35, 36.89], [1.19, 0.48, 36.89], [5.33, 4.42, 35.28], [1.5, 4.41, 35.29], [5.33, 9.66, 35.28], [1.51, 9.66, 35.28], [7.25, 5.73, 35.29], [3.42, 3.1, 35.28], [3.42, 0.01, 35.28], [7.25, 8.82, 35.29], [3.42, 6.2, 35.29], [7.24, 2.63, 35.28], [5.01, 8.35, 33.68], [5.66, 0.47, 33.68], [1.18, 0.48, 33.68], [1.82, 8.36, 33.68], [3.42, 1.79, 33.36], [7.25, 7.04, 33.36], [3.42, 7.04, 33.36], [7.25, 1.79, 33.36], [1.83, 5.72, 33.03], [1.19, 3.1, 33.03], [5.65, 3.1, 33.03], [5.01, 5.73, 33.03], [1.5, 9.67, 31.43], [5.33, 9.66, 31.43], [1.51, 4.42, 31.43], [5.33, 4.41, 31.43], [3.42, 0.48, 31.43], [7.25, 8.35, 31.43], [7.25, 5.26, 31.43], [3.42, 3.57, 31.43], [7.25, 0.95, 31.43], [3.42, 7.88, 31.43], [1.18, 3.12, 29.84], [1.8, 5.75, 29.87], [5.04, 5.75, 29.85], [5.66, 3.12, 29.84], [7.25, 6.95, 29.54], [3.42, 1.8, 29.37], [7.24, 1.85, 29.39], [3.43, 6.94, 29.57], [5.65, 0.5, 29.14], [5.0, 8.34, 29.24], [1.84, 8.33, 29.23], [1.19, 0.51, 29.12], [5.35, 4.38, 27.55], [1.48, 4.37, 27.54], [5.26, 9.55, 27.71], [1.6, 9.54, 27.72], [7.24, 5.85, 27.58], [3.42, 3.11, 27.49], [3.43, 10.46, 27.58], [7.26, 9.0, 27.56], [3.38, 6.08, 27.69], [7.24, 2.82, 27.54], [4.95, 8.21, 26.24], [1.89, 8.4, 26.06], [7.23, 7.24, 25.64], [3.44, 6.9, 25.8], [1.7, 5.66, 25.42], [5.08, 5.59, 25.36]], "relaxed_positions_A": [[0.94, 0.41, 6.76], [4.83, 2.4, 6.87], [5.27, 5.27, 7.88], [3.7, 9.78, 7.48], [3.8, 7.31, 8.17], [6.05, 0.28, 7.7], [5.72, 3.52, 7.96], [1.97, 10.09, 7.97], [2.19, 2.6, 7.23], [0.02, 6.22, 8.4], [7.55, 3.46, 7.91], [1.31, 8.5, 8.54], [1.93, 0.83, 9.34], [5.3, 2.92, 9.63], [2.4, 5.77, 9.6], [5.89, 7.61, 9.66], [6.22, 10.44, 10.51], [7.56, 5.06, 10.82], [0.02, 2.29, 10.8], [4.98, 5.15, 10.97], [5.53, 8.81, 10.98], [1.67, 5.25, 11.17], [1.2, 8.9, 11.17], [3.81, 1.31, 11.18], [3.76, 8.92, 11.18], [2.44, 3.67, 11.61], [2.03, 6.48, 12.46], [6.31, 8.31, 12.56], [1.34, 0.73, 12.6], [5.62, 2.57, 12.7], [5.21, 5.36, 13.64], [3.91, 0.06, 13.89], [3.83, 7.77, 13.96], [6.45, 0.15, 14.0], [5.97, 3.74, 14.04], [2.14, 0.24, 14.16], [2.62, 3.82, 14.2], [0.0, 6.7, 14.25], [0.08, 3.91, 14.31], [1.38, 9.12, 14.56], [1.79, 1.41, 15.51], [5.17, 3.25, 15.6], [2.49, 6.16, 15.64], [5.86, 8.0, 15.74], [6.27, 0.29, 16.68], [7.57, 5.49, 16.94], [7.65, 2.7, 17.0], [5.03, 5.58, 17.04], [5.51, 9.17, 17.08], [1.69, 5.67, 17.2], [1.21, 9.25, 17.24], [3.82, 1.64, 17.29], [3.74, 9.34, 17.35], [2.44, 4.05, 17.61], [2.03, 6.84, 18.55], [6.31, 8.68, 18.65], [1.34, 1.09, 18.68], [5.62, 2.93, 18.78], [5.27, 5.73, 19.77], [3.89, 0.46, 19.91], [3.83, 8.14, 19.96], [6.43, 0.47, 20.06], [5.99, 4.09, 20.11], [2.15, 0.6, 20.26], [2.65, 4.18, 20.32], [0.08, 7.13, 20.4], [0.09, 4.23, 20.5], [1.5, 9.43, 20.6], [1.89, 1.61, 21.78], [5.26, 3.63, 21.72], [2.34, 6.39, 21.55], [5.71, 8.67, 21.8], [6.34, 0.91, 22.62], [0.06, 6.26, 23.23], [0.03, 3.06, 22.94], [5.14, 6.14, 22.75], [5.76, 9.81, 23.24], [1.85, 5.9, 23.31], [1.81, 9.41, 23.39], [3.97, 2.24, 23.47], [4.13, 10.28, 23.87], [2.33, 4.17, 23.07], [3.15, 7.23, 23.82], [7.05, 9.2, 24.36], [1.72, 5.75, 45.1], [5.11, 5.74, 45.11], [7.25, 7.24, 44.89], [3.42, 6.87, 44.79], [4.93, 8.39, 44.57], [1.91, 8.4, 44.57], [5.36, 4.4, 43.1], [1.48, 4.4, 43.11], [5.24, 9.54, 42.92], [1.6, 9.54, 42.92], [7.24, 5.97, 43.07], [3.42, 3.23, 42.96], [3.42, 10.46, 42.98], [7.25, 9.03, 43.21], [3.42, 6.21, 42.94], [7.24, 2.9, 43.0], [5.02, 8.32, 41.39], [5.68, 0.49, 41.5], [1.16, 0.49, 41.5], [1.81, 8.32, 41.39], [3.42, 1.82, 41.2], [7.24, 6.92, 41.01], [3.42, 6.96, 41.01], [7.25, 1.86, 41.21], [1.8, 5.74, 40.76], [1.18, 3.1, 40.72], [5.66, 3.1, 40.72], [5.03, 5.74, 40.75], [1.5, 9.67, 39.17], [5.33, 9.67, 39.17], [1.51, 4.42, 39.17], [5.33, 4.42, 39.17], [3.42, 0.49, 39.17], [7.24, 8.35, 39.17], [7.25, 5.26, 39.16], [3.42, 3.57, 39.17], [7.25, 0.96, 39.17], [3.42, 7.89, 39.17], [1.18, 3.11, 37.56], [1.83, 5.73, 37.56], [5.01, 5.73, 37.56], [5.65, 3.11, 37.56], [7.24, 7.04, 37.24], [3.42, 1.79, 37.24], [7.24, 1.79, 37.24], [3.42, 7.04, 37.24], [5.65, 0.48, 36.92], [5.01, 8.36, 36.91], [1.83, 8.36, 36.92], [1.19, 0.48, 36.91], [5.33, 4.42, 35.31], [1.5, 4.42, 35.31], [5.33, 9.67, 35.31], [1.51, 9.66, 35.31], [7.25, 5.74, 35.31], [3.42, 3.1, 35.31], [3.42, 0.02, 35.31], [7.25, 8.82, 35.31], [3.42, 6.2, 35.31], [7.24, 2.64, 35.31], [5.01, 8.36, 33.71], [5.66, 0.48, 33.71], [1.18, 0.48, 33.71], [1.82, 8.36, 33.7], [3.42, 1.8, 33.38], [7.24, 7.04, 33.38], [3.42, 7.04, 33.38], [7.25, 1.8, 33.38], [1.82, 5.73, 33.06], [1.18, 3.11, 33.06], [5.65, 3.11, 33.06], [5.01, 5.73, 33.06], [1.5, 9.67, 31.46], [5.33, 9.67, 31.46], [1.51, 4.42, 31.46], [5.33, 4.42, 31.46], [3.42, 0.49, 31.46], [7.24, 8.35, 31.46], [7.25, 5.26, 31.45], [3.42, 3.57, 31.46], [7.25, 0.96, 31.46], [3.42, 7.89, 31.46], [1.18, 3.12, 29.85], [1.8, 5.75, 29.88], [5.04, 5.74, 29.86], [5.66, 3.12, 29.86], [7.24, 6.97, 29.57], [3.42, 1.8, 29.41], [7.24, 1.85, 29.41], [3.42, 6.95, 29.59], [5.65, 0.5, 29.17], [5.01, 8.33, 29.25], [1.84, 8.32, 29.24], [1.19, 0.5, 29.15], [5.34, 4.39, 27.58], [1.49, 4.39, 27.58], [5.26, 9.55, 27.73], [1.59, 9.55, 27.74], [7.24, 5.85, 27.59], [3.42, 3.12, 27.52], [3.43, 10.45, 27.62], [7.26, 8.98, 27.57], [3.38, 6.09, 27.7], [7.24, 2.8, 27.56], [4.95, 8.23, 26.23], [1.9, 8.41, 26.07], [7.24, 7.24, 25.66], [3.44, 6.91, 25.82], [1.71, 5.66, 25.41], [5.08, 5.6, 25.37]], "largest_force_eV_per_A": 0.021}, "notes_on_the_results": {"warnings": ["Ba₂TiO₄'s bare levels, and so the dipole, are those of its partly filled plane, and may be far from a real surface's. So may the line-up, where the crystals hardly bond.", "La₂Zr₂O₇'s bare levels, and so the dipole, are those of its partly filled plane, and may be far from a real surface's. So may the line-up, where the crystals hardly bond.", "The joined cell has rearranged, moving an atom of O in Ba₂TiO₄ by 1.4 Å, and another search could end elsewhere.", "Alone, the slab of Ba₂TiO₄ has rearranged, moving an atom of Ba by 1.3 Å. Its bare levels are that slab's, and the work is measured against it."]}, "run_times": ["structure search with the learned potential PET-MAD and D3 (194 atoms): 553 s on 16 vCPUs (AMD EPYC).", "r²SCAN+rVV10 potentials and edges of a bulk crystal in our DFT code, 2 runs (22 to 28 atoms): 9 to 15 s each on 16 vCPUs (AMD EPYC).", "HSE06 band edges of a bulk crystal in our DFT code, 2 runs (22 to 28 atoms): 9 to 13 s each on 60 vCPUs (AMD EPYC).", "r²SCAN+rVV10 relaxation of a slab in our DFT code, 3 runs (84 to 194 atoms): 87 to 693 s each on 16 vCPUs (Intel Xeon).", "r²SCAN+rVV10 single point of a slab in our DFT code, 3 runs (84 to 194 atoms): 61 to 179 s each on 16 vCPUs (AMD EPYC, Intel Xeon)."]}